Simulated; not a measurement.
{"material": "6H SiC(10-10) on Pbam PbZrO₃(011)", "family": "junctions of semiconductors and insulators", "design": {"substrate": "PbZrO3", "film": "SiC 6H", "fit": 1}, "method": "One abrupt interface between two stoichiometric slabs in vacuum, at 0 K, with the film strained to the substrate. Indices are on the axes of each space group's standard setting. Each crystal was relaxed beforehand in r²SCAN+rVV10 in VASP. The learned potential PET-MAD ranked its faces and endings, and with D3 chose the arrangement, and but for magnetic metals and some other magnets set the film's thinning and inner displacements and each slab's far face, which DFT holds as they are. r²SCAN+rVV10 in our DFT code (PAW, 480 eV, dipole correction) relaxed up to 6 Å on each side of the interface, and the same atoms of each slab alone, for up to three pairs of endings. The values are those of the pair with the highest work of separation less the cost of its two cuts, which is the potential's less what the bare slabs gain in DFT. Band edges are those of the unstrained bulk crystals in HSE06, plus any spin–orbit shift from r²SCAN in VASP, lined up by the atoms' potentials in each slab's middle, and followed to the interface along any field there.", "check_against_measurements": {"summary": "The valence offsets were compared with published measurements on 103 pairs, whatever face was measured, and the conduction offsets on 40, many of them derived from measured gaps. They were 0.91 and 0.93 eV off (root mean square). Half of the valence offsets were within 0.38 eV, but 19 missed by over 1 eV, and the worst by 3.9 eV. Sorted afterwards, those with a face that is said to be made neutral by a partly filled plane, or with a warning of a field, did no better than predicting no change, and those with a gap of over 6 eV were about 1.2 eV off. The work and the dipole are unchecked. About a fifth of the library was added after this comparison: most of its magnets, ordered alloys and semimetals, every crystal of over 24 atoms, and those with Pr, Nd or a noble gas.", "properties": {"valence offset": {"bar": "missed, with a mean error in a change of 0.92 eV, against a bar of 0.35 and 1.76 for predicting no change", "least_change_taken_as_resolved": "0.95 eV"}, "conduction offset": {"bar": "missed, with a mean error in a change of 0.70 eV, against a bar of 0.35 and 1.42 for predicting no change", "least_change_taken_as_resolved": "0.95 eV"}}}, "warnings": ["Only those faces of PbZrO₃ that have small cells were tried, so it may have one of lower energy.", "Nothing tests how far the two crystals would react in time, or whether this interface could be grown. Other faces, endings or oxygen contents can give very different values."], "caution": "Some of these results are doubtful; see the notes after them.", "substrate": {"formula": "PbZrO3", "space_group": "Pbam", "lattice_lengths_A": [5.88, 11.804, 8.193], "face": "(011)", "cells_in_the_ending": 1, "outer_planes_before_relaxing": "O, O at 0.4 Å, Pb₂Zr₂O at 1.1 Å, O at 1.4 Å (the cut goes through a plane of O₂, and leaves it partly filled, with O)", "on_the_relaxed_bare_face": "each element's outermost atom lies at a depth of 0.0 Å for O, 0.8 Å for Pb and 1.5 Å for Zr", "hse06_gap_eV": 3.53, "r2scan_rvv10_gap_without_spin_orbit_coupling_eV": 3.12, "spin_orbit_coupling_included": true, "bare_ionisation_energy_eV": 6.68, "bare_electron_affinity_eV": 3.15}, "film": {"formula": "SiC", "space_group": "P6_3mc (6H)", "lattice_lengths_A": [3.074, 3.074, 15.086], "face": "(10-10)", "cells_in_the_ending": 1, "outer_planes_before_relaxing": "Si, SiC₂ at 0.9 Å, Si₂C₂ at 1.8 Å, Si₂C₂ at 2.7 Å (the cut goes through a plane of Si₂C₂, and leaves it partly filled, with Si)", "on_the_relaxed_bare_face": "each element's outermost atom lies at a depth of 0.0 Å for Si and 0.6 Å for C", "note": "The lattice lengths are the unstrained crystal's, and the bare levels the strained film's.", "hse06_gap_eV": 2.91, "r2scan_rvv10_gap_without_spin_orbit_coupling_eV": 2.36, "spin_orbit_coupling_included": false, "bare_ionisation_energy_eV": 6.07, "bare_electron_affinity_eV": 3.15}, "fit": "2 cells of SiC(10-10) on 1 of PbZrO₃(011), with [1-210] along [100], in 84.5 Å² and 288 atoms; the film is strained by −4.4% and −4.8% in the plane and +1.8% along its normal", "values": {"valence_offset_eV": 1.64, "conduction_offset_eV": 1.02, "shortest_distance_across_A": 1.62, "alignment": "staggered (type II), with the lower conduction edge in PbZrO₃ and the higher valence edge in SiC"}, "standard_errors": {}, "definitions": {"valence_offset_eV": "The film's valence edge less the substrate's.", "conduction_offset_eV": "The film's conduction edge less the substrate's.", "shortest_distance_across_A": "The shortest distance between an atom of the substrate and one of the film."}, "search": ["the learned potential PET-MAD, with D3's dispersion, relaxed 48 placings of 3 pairs of endings, and has a work of separation of 2.40 J/m² for this one", "PbZrO₃ ends, before relaxing and in one cell of its face, in O, O at 0.4 Å, Pb₂Zr₂O at 1.1 Å, O at 1.4 Å (the cut goes through a plane of O₂, and leaves it partly filled, with O)", "SiC ends, before relaxing and in one cell of its face, in Si, SiC₂ at 0.9 Å, Si₂C₂ at 1.8 Å, Si₂C₂ at 2.7 Å (the cut goes through a plane of Si₂C₂, and leaves it partly filled, with Si)"], "bonding": "shortest distance across 1.62 Å (Si–O, the film's atom first); contacts within 1.17 times their covalent radii and 0.7 Å of both atoms' shortest: Si–O 4.7 per nm² at 1.62–1.76 Å, C–Pb 1.2 per nm² at 2.34 Å, C–Zr 1.2 per nm² at 2.40 Å, Si–Pb 1.2 per nm² at 2.87 Å", "structure": {"cell_A": [[5.88, 0.0, 0.0], [0.0, 14.369, 0.0], [0.0, 0.0, 56.0]], "symbols": "O O O Pb Zr Zr Pb O O O O O O Pb Zr Zr Pb O O O O O O Pb Zr Zr Pb O O O O O O Pb Zr Zr Pb O O O O O O Pb Zr Zr Pb O O O O O O Pb Zr Zr Pb O O O O O O Pb Zr Zr Pb O O O O O O Pb Zr Zr Pb O O O O O O Pb Zr Zr Pb O O O O O O Pb Zr Zr Pb O O O O O O Pb Zr Zr Pb O O O O O O Pb Zr Zr Pb O O O Si Si C C Si Si C C Si Si C C Si Si C C Si Si C C Si Si C C Si Si C C Si Si C C Si Si C C Si Si C C Si Si C C Si Si C C Si Si C C Si Si C C Si Si C C Si Si C C Si Si C C Si Si C C Si Si C C Si Si C C Si C C Si Si Si C C Si Si C C Si Si C C Si Si C C Si Si C C Si Si C C Si Si C C Si Si C C Si Si C C Si Si C C Si Si C C Si Si C C Si Si C C Si Si C C Si Si C C Si Si C C Si Si C C Si Si C C Si Si C C Si Si C C Si C C Si", "substrate_atoms": 120, "positions_from_the_learned_potential_A": [[1.96, 10.78, 7.61], [0.89, 3.33, 7.92], [4.57, 1.22, 9.03], [2.0, 8.69, 8.35], [1.45, 4.72, 9.17], [1.52, 11.81, 9.17], [0.79, 1.23, 8.35], [4.01, 8.55, 9.26], [3.12, 5.75, 9.23], [0.09, 5.98, 9.76], [2.85, 13.03, 9.92], [5.7, 12.73, 9.6], [1.38, 10.15, 10.31], [4.3, 3.12, 10.53], [4.31, 6.91, 10.45], [4.43, 14.15, 10.47], [4.56, 10.31, 10.72], [1.88, 3.51, 10.71], [0.41, 0.81, 11.12], [3.37, 1.28, 11.56], [2.67, 7.77, 11.65], [5.53, 8.26, 11.68], [4.08, 5.46, 12.07], [1.14, 13.05, 12.34], [1.47, 9.3, 12.27], [1.48, 2.12, 12.23], [1.73, 5.79, 12.38], [4.64, 13.19, 12.43], [0.06, 10.75, 12.87], [3.02, 10.55, 12.89], [5.81, 3.18, 13.11], [2.87, 3.15, 13.51], [1.62, 0.63, 13.71], [4.65, 8.09, 13.91], [4.36, 11.72, 13.92], [4.46, 4.53, 13.93], [4.13, 0.97, 13.95], [1.18, 8.43, 14.14], [2.76, 5.79, 14.48], [5.7, 6.01, 14.63], [0.18, 12.67, 14.91], [3.12, 12.9, 15.07], [4.7, 10.26, 15.41], [1.75, 3.35, 15.6], [1.42, 14.15, 15.62], [1.52, 6.97, 15.62], [1.23, 10.59, 15.64], [4.26, 3.68, 15.83], [2.94, 1.21, 16.13], [0.0, 1.1, 16.3], [2.94, 8.07, 16.61], [0.0, 7.95, 16.78], [1.32, 5.48, 17.08], [4.17, 12.94, 17.27], [4.46, 2.2, 17.29], [4.36, 9.38, 17.3], [4.69, 5.82, 17.31], [1.76, 13.28, 17.5], [0.18, 10.64, 17.85], [3.12, 10.86, 18.0], [2.76, 3.15, 18.28], [5.7, 3.38, 18.43], [4.12, 0.73, 18.77], [1.19, 8.2, 18.96], [1.52, 4.63, 18.98], [1.42, 11.82, 18.99], [1.71, 1.07, 19.0], [4.56, 8.53, 19.2], [0.0, 6.06, 19.5], [2.94, 5.94, 19.67], [0.0, 12.92, 19.97], [2.94, 12.8, 20.14], [1.62, 10.33, 20.44], [4.65, 3.42, 20.64], [4.36, 7.05, 20.66], [4.46, 14.23, 20.66], [4.13, 10.66, 20.68], [1.18, 3.76, 20.87], [2.76, 1.12, 21.21], [5.7, 1.34, 21.36], [0.18, 8.0, 21.64], [3.12, 8.23, 21.8], [4.7, 5.58, 22.14], [1.75, 13.05, 22.33], [1.42, 9.48, 22.35], [1.52, 2.3, 22.35], [1.23, 5.92, 22.37], [4.21, 13.44, 22.54], [2.93, 10.96, 22.8], [0.03, 10.77, 23.14], [2.94, 3.41, 23.36], [0.02, 3.29, 23.55], [1.3, 0.99, 23.96], [4.2, 8.25, 23.97], [4.34, 11.96, 24.02], [4.38, 4.66, 24.07], [4.65, 0.95, 24.0], [1.86, 8.6, 24.28], [0.28, 5.85, 24.6], [3.1, 6.16, 24.54], [2.74, 12.95, 24.92], [5.68, 13.23, 24.91], [4.34, 10.45, 25.42], [1.11, 3.35, 25.59], [1.42, 14.21, 25.73], [1.59, 6.95, 25.71], [0.77, 10.39, 25.62], [4.48, 3.72, 26.06], [5.84, 1.37, 26.56], [2.82, 1.31, 26.48], [0.17, 8.33, 26.23], [3.32, 7.23, 27.12], [0.63, 6.14, 27.41], [3.3, 11.23, 27.25], [4.26, 2.2, 27.36], [5.11, 7.57, 27.86], [2.43, 5.29, 28.6], [1.22, 13.19, 27.49], [5.32, 9.69, 28.33], [4.07, 0.43, 28.99], [3.99, 6.3, 48.39], [2.52, 3.5, 47.58], [2.53, 13.99, 47.04], [2.52, 5.28, 47.82], [1.06, 8.36, 46.93], [1.06, 0.68, 46.78], [1.05, 2.64, 47.01], [1.06, 10.12, 47.01], [2.53, 5.9, 45.96], [2.53, 10.85, 46.33], [2.53, 7.71, 46.02], [2.53, 12.78, 46.13], [1.06, 13.12, 44.99], [1.06, 3.45, 45.02], [1.06, 0.56, 44.92], [1.06, 5.28, 45.09], [2.53, 8.4, 44.26], [2.53, 1.12, 44.07], [2.53, 2.94, 44.1], [2.53, 10.23, 44.34], [4.0, 5.94, 43.28], [4.0, 10.7, 43.36], [4.0, 7.76, 43.32], [4.0, 12.52, 43.26], [2.53, 13.11, 42.35], [2.53, 3.53, 42.32], [2.53, 0.56, 42.34], [2.53, 5.35, 42.34], [1.06, 8.32, 41.51], [1.06, 1.14, 41.4], [1.06, 2.96, 41.38], [1.06, 10.15, 41.53], [2.53, 5.92, 40.56], [2.53, 10.71, 40.59], [2.53, 7.74, 40.58], [2.53, 12.54, 40.57], [1.06, 13.11, 39.64], [1.06, 3.53, 39.61], [1.06, 0.56, 39.63], [1.06, 5.35, 39.63], [2.53, 8.32, 38.8], [2.53, 1.14, 38.69], [2.53, 2.96, 38.67], [2.53, 10.15, 38.82], [4.0, 5.92, 37.85], [4.0, 10.71, 37.88], [4.0, 7.74, 37.87], [4.0, 12.54, 37.86], [2.53, 13.11, 36.93], [2.53, 3.53, 36.9], [2.53, 0.56, 36.92], [2.53, 5.35, 36.92], [1.06, 8.32, 36.09], [1.06, 1.14, 35.98], [1.06, 2.96, 35.96], [1.06, 10.15, 36.11], [2.53, 5.92, 35.15], [2.53, 10.71, 35.17], [2.53, 7.74, 35.16], [2.53, 12.54, 35.16], [1.06, 13.12, 34.22], [1.05, 3.52, 34.12], [1.06, 0.59, 34.17], [1.05, 5.33, 34.23], [2.51, 8.31, 33.44], [2.53, 1.2, 33.22], [2.54, 3.03, 33.13], [2.52, 10.13, 33.42], [4.01, 5.92, 32.48], [3.98, 10.63, 32.46], [3.98, 7.72, 32.61], [4.02, 12.48, 32.46], [2.56, 13.1, 31.58], [2.53, 3.61, 31.22], [2.56, 0.56, 31.47], [2.52, 5.54, 31.44], [1.02, 7.91, 30.77], [1.07, 1.11, 30.46], [1.08, 2.95, 30.36], [1.05, 9.86, 30.66], [2.51, 10.6, 29.82], [2.49, 6.81, 30.37], [2.55, 12.49, 29.84], [1.1, 13.37, 29.09], [1.05, 6.3, 48.39], [5.46, 3.5, 47.58], [5.47, 13.99, 47.04], [5.47, 5.28, 47.82], [4.0, 8.36, 46.93], [4.0, 0.68, 46.78], [3.99, 2.64, 47.01], [4.0, 10.12, 47.01], [5.47, 5.9, 45.96], [5.47, 10.85, 46.33], [5.47, 7.71, 46.02], [5.47, 12.78, 46.13], [4.0, 13.12, 44.99], [4.0, 3.45, 45.02], [4.0, 0.56, 44.92], [4.0, 5.28, 45.09], [5.47, 8.4, 44.26], [5.47, 1.12, 44.07], [5.47, 2.94, 44.1], [5.47, 10.23, 44.34], [1.06, 5.94, 43.28], [1.06, 10.7, 43.36], [1.06, 7.76, 43.32], [1.06, 12.52, 43.26], [5.47, 13.11, 42.35], [5.47, 3.53, 42.32], [5.47, 0.56, 42.34], [5.47, 5.35, 42.34], [4.0, 8.32, 41.51], [4.0, 1.14, 41.4], [4.0, 2.96, 41.38], [4.0, 10.15, 41.53], [5.47, 5.92, 40.56], [5.47, 10.71, 40.59], [5.47, 7.74, 40.58], [5.47, 12.54, 40.57], [4.0, 13.11, 39.64], [4.0, 3.53, 39.61], [4.0, 0.56, 39.63], [4.0, 5.35, 39.63], [5.47, 8.32, 38.8], [5.47, 1.14, 38.69], [5.47, 2.96, 38.67], [5.47, 10.15, 38.82], [1.06, 5.92, 37.85], [1.06, 10.71, 37.88], [1.06, 7.74, 37.87], [1.06, 12.54, 37.86], [5.47, 13.11, 36.93], [5.47, 3.53, 36.9], [5.47, 0.56, 36.92], [5.47, 5.35, 36.92], [4.0, 8.32, 36.09], [4.0, 1.14, 35.98], [4.0, 2.96, 35.96], [4.0, 10.15, 36.11], [5.47, 5.92, 35.15], [5.47, 10.71, 35.17], [5.47, 7.74, 35.16], [5.47, 12.54, 35.16], [4.0, 13.12, 34.22], [4.01, 3.52, 34.13], [4.01, 0.59, 34.17], [4.0, 5.34, 34.23], [5.46, 8.32, 33.44], [5.48, 1.2, 33.2], [5.47, 3.04, 33.11], [5.46, 10.13, 33.41], [1.03, 5.92, 32.48], [1.05, 10.63, 32.45], [1.04, 7.72, 32.58], [1.07, 12.48, 32.45], [5.48, 13.06, 31.54], [5.48, 3.69, 31.07], [5.47, 0.53, 31.45], [5.46, 5.6, 31.32], [3.95, 7.94, 30.8], [4.02, 1.21, 30.56], [4.0, 2.99, 30.27], [3.96, 9.89, 30.7], [5.45, 10.47, 29.77], [5.41, 6.97, 30.19], [5.52, 12.39, 29.77], [4.06, 13.1, 28.93]], "relaxed_positions_A": [[1.96, 10.78, 7.61], [0.89, 3.33, 7.92], [4.57, 1.22, 9.03], [2.0, 8.69, 8.35], [1.45, 4.72, 9.17], [1.52, 11.81, 9.17], [0.79, 1.23, 8.35], [4.01, 8.55, 9.26], [3.12, 5.75, 9.23], [0.09, 5.98, 9.76], [2.85, 13.03, 9.92], [5.7, 12.73, 9.6], [1.38, 10.15, 10.31], [4.3, 3.12, 10.53], [4.31, 6.91, 10.45], [4.43, 14.15, 10.47], [4.56, 10.31, 10.72], [1.88, 3.51, 10.71], [0.41, 0.81, 11.12], [3.37, 1.28, 11.56], [2.67, 7.77, 11.65], [5.53, 8.26, 11.68], [4.08, 5.46, 12.07], [1.14, 13.05, 12.34], [1.47, 9.3, 12.27], [1.48, 2.12, 12.23], [1.73, 5.79, 12.38], [4.64, 13.19, 12.43], [0.06, 10.75, 12.87], [3.02, 10.55, 12.89], [5.81, 3.18, 13.11], [2.87, 3.15, 13.51], [1.62, 0.63, 13.71], [4.65, 8.09, 13.91], [4.36, 11.72, 13.92], [4.46, 4.53, 13.93], [4.13, 0.97, 13.95], [1.18, 8.43, 14.14], [2.76, 5.79, 14.48], [5.7, 6.01, 14.63], [0.18, 12.67, 14.91], [3.12, 12.9, 15.07], [4.7, 10.26, 15.41], [1.75, 3.35, 15.6], [1.42, 14.15, 15.62], [1.52, 6.97, 15.62], [1.23, 10.59, 15.64], [4.26, 3.68, 15.83], [2.94, 1.21, 16.13], [0.0, 1.1, 16.3], [2.94, 8.07, 16.61], [0.0, 7.95, 16.78], [1.32, 5.48, 17.08], [4.17, 12.94, 17.27], [4.46, 2.2, 17.29], [4.36, 9.38, 17.3], [4.69, 5.82, 17.31], [1.76, 13.28, 17.5], [0.18, 10.64, 17.85], [3.12, 10.86, 18.0], [2.76, 3.15, 18.28], [5.7, 3.38, 18.43], [4.12, 0.73, 18.77], [1.19, 8.2, 18.96], [1.52, 4.63, 18.98], [1.42, 11.82, 18.99], [1.71, 1.07, 19.0], [4.56, 8.53, 19.2], [0.0, 6.06, 19.5], [2.94, 5.94, 19.67], [0.0, 12.92, 19.97], [2.94, 12.8, 20.14], [1.62, 10.33, 20.44], [4.65, 3.42, 20.64], [4.36, 7.05, 20.66], [4.46, 14.23, 20.66], [4.13, 10.66, 20.68], [1.18, 3.76, 20.87], [2.76, 1.12, 21.21], [5.7, 1.34, 21.36], [0.18, 8.0, 21.64], [3.12, 8.23, 21.8], [4.7, 5.58, 22.14], [1.75, 13.05, 22.33], [1.42, 9.48, 22.35], [1.52, 2.3, 22.35], [1.23, 5.92, 22.37], [4.19, 13.45, 22.53], [2.95, 10.97, 22.78], [0.04, 10.79, 23.13], [2.91, 3.4, 23.41], [-0.02, 3.26, 23.52], [1.34, 1.01, 23.98], [4.19, 8.22, 23.98], [4.36, 11.99, 24.0], [4.42, 4.68, 24.12], [4.66, 1.04, 24.04], [1.83, 8.64, 24.28], [0.24, 5.89, 24.56], [3.05, 6.15, 24.48], [2.76, 12.91, 24.96], [5.7, 13.26, 24.88], [4.38, 10.47, 25.41], [1.33, 3.26, 25.53], [1.43, 14.2, 25.74], [1.58, 6.95, 25.72], [0.81, 10.39, 25.65], [4.38, 3.75, 26.05], [5.82, 1.4, 26.5], [2.81, 1.36, 26.46], [0.2, 8.36, 26.26], [3.3, 7.28, 27.01], [0.56, 6.11, 27.33], [3.43, 11.11, 27.25], [4.28, 2.26, 27.37], [5.08, 7.52, 27.83], [2.3, 5.13, 28.63], [1.2, 13.17, 27.46], [5.27, 9.76, 28.26], [4.05, 0.42, 28.95], [3.98, 6.29, 48.36], [2.51, 3.48, 47.56], [2.51, 13.98, 47.01], [2.51, 5.26, 47.8], [1.04, 8.34, 46.91], [1.04, 0.66, 46.75], [1.04, 2.63, 46.98], [1.04, 10.11, 46.98], [2.51, 5.89, 45.93], [2.51, 10.83, 46.3], [2.51, 7.7, 45.99], [2.51, 12.76, 46.1], [1.04, 13.1, 44.97], [1.04, 3.44, 45.0], [1.04, 0.54, 44.9], [1.04, 5.27, 45.06], [2.51, 8.38, 44.23], [2.51, 1.1, 44.04], [2.51, 2.93, 44.08], [2.51, 10.21, 44.31], [3.98, 5.92, 43.25], [3.98, 10.69, 43.33], [3.98, 7.75, 43.29], [3.98, 12.51, 43.23], [2.51, 13.09, 42.32], [2.51, 3.52, 42.29], [2.51, 0.54, 42.31], [2.51, 5.34, 42.31], [1.04, 8.31, 41.48], [1.04, 1.12, 41.37], [1.04, 2.95, 41.35], [1.04, 10.13, 41.5], [2.51, 5.91, 40.54], [2.51, 10.7, 40.57], [2.51, 7.73, 40.55], [2.51, 12.52, 40.55], [1.04, 13.09, 39.61], [1.04, 3.52, 39.58], [1.04, 0.54, 39.6], [1.04, 5.34, 39.6], [2.51, 8.31, 38.77], [2.51, 1.12, 38.66], [2.51, 2.95, 38.65], [2.51, 10.13, 38.79], [3.98, 5.91, 37.83], [3.98, 10.7, 37.86], [3.98, 7.73, 37.84], [3.98, 12.52, 37.84], [2.51, 13.09, 36.9], [2.51, 3.52, 36.87], [2.51, 0.54, 36.89], [2.51, 5.34, 36.89], [1.04, 8.31, 36.07], [1.04, 1.12, 35.95], [1.04, 2.95, 35.94], [1.04, 10.13, 36.08], [2.51, 5.91, 35.12], [2.51, 10.7, 35.15], [2.51, 7.73, 35.13], [2.51, 12.52, 35.13], [1.04, 13.1, 34.19], [1.04, 3.51, 34.1], [1.04, 0.57, 34.14], [1.03, 5.32, 34.2], [2.49, 8.28, 33.4], [2.52, 1.18, 33.2], [2.52, 3.02, 33.11], [2.5, 10.11, 33.38], [4.0, 5.89, 32.45], [3.97, 10.62, 32.45], [3.96, 7.7, 32.56], [4.0, 12.46, 32.43], [2.54, 13.1, 31.56], [2.52, 3.59, 31.22], [2.54, 0.56, 31.43], [2.5, 5.51, 31.45], [1.01, 7.88, 30.72], [1.06, 1.11, 30.42], [1.07, 2.98, 30.3], [1.02, 9.83, 30.6], [2.48, 10.63, 29.91], [2.47, 6.75, 30.32], [2.53, 12.47, 29.79], [1.06, 13.36, 29.06], [1.04, 6.29, 48.36], [5.45, 3.48, 47.56], [5.45, 13.98, 47.01], [5.45, 5.26, 47.8], [3.98, 8.34, 46.91], [3.98, 0.66, 46.75], [3.98, 2.63, 46.98], [3.98, 10.11, 46.98], [5.45, 5.89, 45.93], [5.45, 10.83, 46.3], [5.45, 7.7, 45.99], [5.45, 12.76, 46.1], [3.98, 13.1, 44.97], [3.98, 3.44, 45.0], [3.98, 0.54, 44.9], [3.98, 5.27, 45.06], [5.45, 8.38, 44.23], [5.45, 1.1, 44.04], [5.45, 2.93, 44.08], [5.45, 10.21, 44.31], [1.04, 5.92, 43.25], [1.04, 10.69, 43.33], [1.04, 7.75, 43.29], [1.04, 12.51, 43.23], [5.45, 13.09, 42.32], [5.45, 3.52, 42.29], [5.45, 0.54, 42.31], [5.45, 5.34, 42.31], [3.98, 8.31, 41.48], [3.98, 1.12, 41.37], [3.98, 2.95, 41.35], [3.98, 10.13, 41.5], [5.45, 5.91, 40.54], [5.45, 10.7, 40.57], [5.45, 7.73, 40.55], [5.45, 12.52, 40.55], [3.98, 13.09, 39.61], [3.98, 3.52, 39.58], [3.98, 0.54, 39.6], [3.98, 5.34, 39.6], [5.45, 8.31, 38.77], [5.45, 1.12, 38.66], [5.45, 2.95, 38.65], [5.45, 10.13, 38.79], [1.04, 5.91, 37.83], [1.04, 10.7, 37.86], [1.04, 7.73, 37.84], [1.04, 12.52, 37.84], [5.45, 13.09, 36.9], [5.45, 3.52, 36.87], [5.45, 0.54, 36.89], [5.45, 5.34, 36.89], [3.98, 8.31, 36.07], [3.98, 1.12, 35.95], [3.98, 2.95, 35.94], [3.98, 10.13, 36.08], [5.45, 5.91, 35.12], [5.45, 10.7, 35.15], [5.45, 7.73, 35.13], [5.45, 12.52, 35.13], [3.99, 13.11, 34.2], [4.0, 3.51, 34.1], [3.99, 0.57, 34.14], [3.99, 5.32, 34.21], [5.44, 8.29, 33.4], [5.46, 1.2, 33.17], [5.45, 3.04, 33.07], [5.45, 10.11, 33.37], [1.01, 5.9, 32.45], [1.04, 10.62, 32.43], [1.02, 7.7, 32.55], [1.05, 12.47, 32.41], [5.45, 13.07, 31.51], [5.46, 3.69, 31.05], [5.46, 0.54, 31.42], [5.44, 5.59, 31.28], [3.92, 7.9, 30.75], [4.0, 1.2, 30.53], [3.98, 2.98, 30.23], [3.95, 9.86, 30.65], [5.43, 10.48, 29.73], [5.4, 6.96, 30.13], [5.49, 12.39, 29.73], [4.03, 13.11, 28.91]], "largest_force_eV_per_A": 0.063}, "notes_on_the_results": {"warnings": ["PbZrO₃'s bare levels, and so the dipole, are those of its partly filled plane, and may be far from a real surface's. So may the line-up, where the crystals hardly bond.", "Alone, the slab of SiC has states deep in its gap, as a face that isn't fully reconstructed does. Its bare levels, the dipole and the work may therefore be far from a real surface's, and so may the line-up where the crystals hardly bond.", "The joined cell has next to no gap in r²SCAN, so the offsets depend on how the states there are filled.", "The joined cell has rearranged, moving an atom of O in PbZrO₃ by 3.3 Å, and another search could end elsewhere.", "The crystals have begun to react or mix, and the values include that. These atoms have lost at least half of their shortest bonds to their own crystal, and are bonded to the other: 1 Pb of PbZrO₃ (from O to C)."]}, "run_times": ["structure search with the learned potential PET-MAD and D3 (288 atoms): 1,363 s on 16 vCPUs (Intel Xeon).", "r²SCAN+rVV10 potentials and edges of a bulk crystal in our DFT code, 2 runs (12 to 40 atoms): 10 to 16 s each on 16 vCPUs (AMD EPYC, Intel Xeon).", "HSE06 band edges of a bulk crystal in our DFT code (40 atoms): 50 s on 60 vCPUs (AMD EPYC).", "HSE06 band edges of a bulk crystal in our DFT code (12 atoms): 13 s on 16 vCPUs (Intel Xeon).", "r²SCAN+rVV10 relaxation of a slab in our DFT code, 7 runs (120 to 288 atoms): 171 to 2,798 s each on 16 vCPUs (AMD EPYC, Intel Xeon).", "r²SCAN+rVV10 single point of a slab in our DFT code, 7 runs (120 to 288 atoms): 50 to 332 s each on 16 vCPUs (AMD EPYC, Intel Xeon)."]}